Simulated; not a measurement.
{"property": "nucleation of a metal on a surface: a small cluster, flat against heaped", "metal": "Al", "atoms": 5, "substrate": "Ru(0001)", "series": ["Al clusters on Ru(0001), by the number of atoms", "Clusters of 5 atoms on Ru(0001), by the metal", "Clusters of 5 Al atoms, by the substrate"], "slab": "The slab was cut from the bulk crystal, and its lowest 32 atoms are held. Its cell has 64 atoms.", "method": "Plane-wave PAW DFT in our DFT code, with a dipole correction, a 3×3 k-mesh and 0.15 eV of Gaussian smearing, from which the energies are extrapolated to none. r²SCAN+rVV10 (cutoff 450 eV) chose the structures. RPBE (420 eV) and PBEsol (420 eV) relaxed those again wherever they give a value, with no wider search. Each of these has its own lattice constant, with r²SCAN+rVV10's c/a. In our DFT code each final energy had a search for lower electronic states with collinear spins, which doesn't try every magnetic order. There is no spin–orbit, zero-point or thermal term, and no vibrations were calculated. The free atom is in each method's lowest state, which needn't be the real atom's.", "search": "The learned potentials PET-MAD-S v1.6.0 and PET-OMat-S v1.0.0 (with D3) relaxed 200 random, grown and altered starts, and any that split or came within 4.3 Å of its periodic image was dropped. r²SCAN+rVV10 at 450 eV on a 2×2 k-mesh shifted off Γ began to relax 10 of their low structures, and went on with 4, of which 2 had the full settings. A potential also chose some of the relaxations' steps, but every structure here ends on DFT's own forces (at most 0.06 eV/Å, or 0.08 in the other relaxed methods).", "definitions": "A cluster is heaped if an atom sits on top of others, or stands over 1.2 Å above one and clearly further from the slab, so an upright one counts. Any other is called flat, and can be tilted, puckered or even three-dimensional. Either may be a saddle. One under which a bond of the slab has parted counts apart, as reacted. Reactions, alloying and defects weren't searched for. But for their difference, the energies are of the lower of flat and heaped, and a positive binding is a gain.", "known_errors": "This method missed our own marks against measurements. In r²SCAN+rVV10, dimers' binding on metals had a median error of 47% (0.09 eV; always guessing the measured median gives 34%), too strong in 6 of 14, with the right sign in 10 of 11 changes over 0.1 eV. Lone atoms' binding, nearly all on metals, had a median error of 26% (0.53 eV; always guessing the measured median gives 15%), too strong in 21 of 26, with the right sign in 48 of 62 changes over 0.1 eV. Whether the flat cluster of six is the lower gave the observed wetting in 50 of 59 pairs, and wrongly said 'wets' in 9 and 'does not wet' in 0, while guessing that metals alone are wetted gets 50. No nitride, silica or passivated face was among these. A search of twice the effort from another seed, on 25 random pairs of this sort, ended over 0.1 eV lower for 8 of 129 structures and as much higher for 1 (by at most 1.2 eV, or 11% of that one's binding against free atoms). It found 6 forms that the first hadn't, and missed 3. With a denser mesh (and a metal one layer thicker) or a wider sheet, the binding per atom of 12 clusters of four against free atoms moved by at most 0.09 eV (2%). Heaped less flat moved by at most 0.11 eV (10% of its mean size), but for one case whose new search missed the lowest heap, by 2.0 eV.", "doubts": ["Some of these results are doubtful; see the notes after them."], "energies_eV": {"heaped less flat, for the whole cluster (positive if flat is lower)": {"r²SCAN+rVV10": 1.96, "RPBE": 1.58, "PBEsol": 1.92}, "binding per atom, against lone adatoms": {"r²SCAN+rVV10": 0.2, "RPBE": 0.21, "PBEsol": 0.22}, "binding of the last atom, against a lone adatom": {"r²SCAN+rVV10": 0.38, "RPBE": 0.38, "PBEsol": 0.42}, "energy per atom over the bulk metal": {"r²SCAN+rVV10": -0.96, "RPBE": -0.78, "PBEsol": -0.91}, "binding per atom, against free atoms": {"r²SCAN+rVV10": 4.7, "RPBE": 3.94, "PBEsol": 4.72}, "binding against two clusters, of 3 and 2 atoms": {"r²SCAN+rVV10": 0.54, "RPBE": 0.52, "PBEsol": 0.56}}, "agreement_on_the_sign": {"heaped less flat, for the whole cluster (positive if flat is lower)": "all 3 methods agree", "binding per atom, against lone adatoms": "all 3 methods agree"}, "structures_in_r²SCAN+rVV10": {"surface_cell_ang": [[10.79, 0.0], [5.39, 9.34]], "flat": {"shape": "planar", "raised_atoms": 0, "distances_between_neighbours_ang": [2.73, 2.73, 2.76, 2.76, 2.79, 2.79, 2.79], "each_atom's_nearest_in_the_slab_ang": ["Ru 2.51, Ru 2.52, Ru 2.60", "Ru 2.56, Ru 2.56, Ru 2.62", "Ru 2.49, Ru 2.52, Ru 2.52", "Ru 2.51, Ru 2.52, Ru 2.60", "Ru 2.49, Ru 2.52, Ru 2.52"], "heights_over_the_clean_slab's_highest_atom_but_H_ang": [2.01, 2.08, 1.97, 2.01, 1.97], "largest_move_of_a_slab_atom_but_H_ang": 0.09, "bader_charge_e": 5.44, "atoms'_Hirshfeld_moments_muB": [0.0, 0.0, 0.0, 0.0, 0.0], "moment_of_the_cell_muB": 0.0, "work_function_eV": 4.43, "binding_within_the_cluster_lifted_off_and_frozen_eV": 8.77, "binding_of_that_frozen_cluster_to_the_slab_eV": 14.73, "distance_to_its_periodic_image_ang": 5.3, "atoms_from_its_middle_ang": ["Al 1.95 0.49 0.00", "Al -0.84 0.48 0.07", "Al 0.53 2.85 -0.04", "Al 0.56 -1.93 0.00", "Al -2.20 -1.88 -0.04"], "nearest_slab_atoms_ang": ["Ru 0.53 4.43 -1.96", "Ru -3.57 -2.68 -1.96", "Ru 3.28 -0.33 -1.96", "Ru 1.93 -2.68 -1.97", "Ru 1.92 2.04 -1.98", "Ru -0.81 -2.69 -1.98", "Ru -2.20 -0.26 -1.97", "Ru -0.87 2.03 -1.97", "Ru 0.52 -0.30 -2.02"]}, "heaped": {"shape": "three-dimensional", "raised_atoms": 1, "distances_between_neighbours_ang": [2.53, 2.55, 2.61, 2.72, 2.95, 3.08, 3.33], "each_atom's_nearest_in_the_slab_ang": ["Ru 2.51, Ru 2.56, Ru 2.63", "Ru 2.44, Ru 2.49, Ru 2.53", "Ru 2.41, Ru 2.58, Ru 2.65", "Ru 2.40, Ru 2.60, Ru 2.63", "Ru 3.96"], "heights_over_the_clean_slab's_highest_atom_but_H_ang": [2.06, 1.9, 2.01, 2.01, 3.83], "largest_move_of_a_slab_atom_but_H_ang": 0.09, "atoms'_Hirshfeld_moments_muB": [0.0, 0.0, 0.0, 0.0, 0.0], "moment_of_the_cell_muB": 0.0, "work_function_eV": 4.37, "binding_within_the_cluster_lifted_off_and_frozen_eV": 7.86, "binding_of_that_frozen_cluster_to_the_slab_eV": 13.68, "distance_to_its_periodic_image_ang": 5.1, "atoms_from_its_middle_ang": ["Al -0.32 0.92 -0.30", "Al 1.07 3.26 -0.46", "Al -1.93 -1.55 -0.35", "Al 1.41 -1.62 -0.36", "Al -0.23 -1.00 1.47"], "nearest_slab_atoms_ang": ["Ru 2.52 -2.32 -2.37", "Ru -3.01 -2.32 -2.37", "Ru 1.09 4.81 -2.35", "Ru -0.30 2.38 -2.35", "Ru 2.51 2.35 -2.33", "Ru -1.64 0.08 -2.33", "Ru 1.14 0.07 -2.32", "Ru -0.26 -2.31 -2.27"]}}, "lone_adatom": {"binding_against_the_free_atom_eV": {"r²SCAN+rVV10": 4.5, "RPBE": 3.74, "PBEsol": 4.5}, "in_r²SCAN+rVV10": {"each_atom's_nearest_in_the_slab_ang": ["Ru 2.46, Ru 2.46, Ru 2.46"], "heights_over_the_clean_slab's_highest_atom_but_H_ang": [1.84], "largest_move_of_a_slab_atom_but_H_ang": 0.1, "bader_charge_e": 1.17, "atoms'_Hirshfeld_moments_muB": [0.0], "moment_of_the_cell_muB": 0.0, "work_function_eV": 4.79}}, "free_atom's_unpaired_electrons": {"r²SCAN+rVV10": 1.0, "RPBE": 1.0, "PBEsol": 1.0, "r²SCAN+rVV10 in VASP": 1.0}, "bulk_metal_cohesive_energy_eV": {"r²SCAN+rVV10": 3.74, "RPBE": 3.16, "PBEsol": 3.81}, "clean_slab_in_r²SCAN+rVV10": {"work_function_eV": 5.15}, "other_runs": "Those of the lone adatom, the clean slab and the other references are in this pair's record of two atoms, and each smaller cluster's in its own.", "notes_on_the_results": {"doubts": ["With 4 Al a learned potential gave a lower structure that came too near its periodic image, such as an endless chain, so a larger cell may hold a lower and longer shape.", "The program questioned the state or energy of the heaped cluster of 4 in r²SCAN+rVV10 (unconfirmed_nonmagnetic_state)."]}, "run_times": ["search for a cluster's structures on the learned potential PET-MAD-S v1.6.0 (69 atoms): 473 s on 8 vCPUs (AMD EPYC).", "search for a cluster's structures on the learned potential PET-OMat-S v1.0.0 (69 atoms): 295 s on 8 vCPUs (AMD EPYC).", "r²SCAN+rVV10 points of a first look at a cluster (first steps chosen on PET-MAD-S v1.6.0, corrected to them), in our DFT code, 5 runs (69 atoms): 92 to 134 s each on 8 vCPUs (AMD EPYC).", "r²SCAN+rVV10 points of a first look at a cluster (first steps chosen on PET-OMat-S v1.0.0, corrected to them), in our DFT code, 5 runs (69 atoms): 90 to 129 s each on 8 vCPUs (AMD EPYC).", "r²SCAN+rVV10 points that relax a cluster (first steps chosen on PET-MAD-S v1.6.0, corrected to them), in our DFT code (69 atoms): 456 s on 8 vCPUs (AMD EPYC).", "r²SCAN+rVV10 points that relax a cluster, with the search for lower states (first steps chosen on PET-MAD-S v1.6.0, corrected to them), in our DFT code (69 atoms): 1,201 s on 16 vCPUs (AMD EPYC).", "r²SCAN+rVV10 points that relax a cluster, with the search for lower states (first steps chosen on PET-OMat-S v1.0.0, corrected to them), in our DFT code (69 atoms): 1,180 s on 16 vCPUs (AMD EPYC).", "RPBE points that relax a cluster, with the search for lower states (first steps chosen on PET-MAD-S v1.6.0, corrected to them), in our DFT code (69 atoms): 351 s on 16 vCPUs (AMD EPYC).", "PBEsol points that relax a cluster, with the search for lower states (first steps chosen on PET-MAD-S v1.6.0, corrected to them), in our DFT code (69 atoms): 287 s on 16 vCPUs (AMD EPYC).", "r²SCAN+rVV10 single points of a cluster lifted off its slab, with the search for lower states, in our DFT code, 2 runs (5 atoms): 52 to 311 s each on 8 vCPUs (AMD EPYC).", "RPBE points that relax a cluster, with the search for lower states (first steps chosen on PET-OMat-S v1.0.0, corrected to them), in our DFT code (69 atoms): 401 s on 16 vCPUs (AMD EPYC).", "PBEsol points that relax a cluster, with the search for lower states (first steps chosen on PET-OMat-S v1.0.0, corrected to them), in our DFT code (69 atoms): 330 s on 16 vCPUs (AMD EPYC)."]}